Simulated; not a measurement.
{"material": "R-3m B₆P(0001) on P6₃/mmc MoTe₂(0001)", "family": "junctions of semiconductors and insulators", "design": {"substrate": "MoTe2", "film": "B6P", "fit": 1}, "method": "One abrupt interface between two stoichiometric slabs in vacuum, at 0 K, with the film strained to the substrate. Indices are on the axes of each space group's standard setting. Each crystal was relaxed beforehand in r²SCAN+rVV10 in VASP. The learned potential PET-MAD ranked its faces and endings, and with D3 chose the arrangement, and but for magnetic metals and some other magnets set the film's thinning and inner displacements and each slab's far face, which DFT holds as they are. r²SCAN+rVV10 in our DFT code (PAW, 480 eV, dipole correction) relaxed up to 6 Å on each side of the interface, and the same atoms of each slab alone, for up to three pairs of endings. The values are those of the pair with the highest work of separation less the cost of its two cuts, which is the potential's less what the bare slabs gain in DFT. Band edges are those of the unstrained bulk crystals in HSE06, plus any spin–orbit shift from r²SCAN in VASP, lined up by the atoms' potentials in each slab's middle, and followed to the interface along any field there.", "check_against_measurements": {"summary": "The valence offsets were compared with published measurements on 103 pairs, whatever face was measured, and the conduction offsets on 40, many of them derived from measured gaps. They were 0.91 and 0.93 eV off (root mean square). Half of the valence offsets were within 0.38 eV, but 19 missed by over 1 eV, and the worst by 3.9 eV. Sorted afterwards, those with a face that is said to be made neutral by a partly filled plane, or with a warning of a field, did no better than predicting no change, and those with a gap of over 6 eV were about 1.2 eV off. The work and the dipole are unchecked. About a fifth of the library was added after this comparison: most of its magnets, ordered alloys and semimetals, every crystal of over 24 atoms, and those with Pr, Nd or a noble gas.", "properties": {"valence offset": {"bar": "missed, with a mean error in a change of 0.92 eV, against a bar of 0.35 and 1.76 for predicting no change", "least_change_taken_as_resolved": "0.95 eV"}, "conduction offset": {"bar": "missed, with a mean error in a change of 0.70 eV, against a bar of 0.35 and 1.42 for predicting no change", "least_change_taken_as_resolved": "0.95 eV"}}}, "warnings": ["Nothing tests how far the two crystals would react in time, or whether this interface could be grown. Other faces, endings or oxygen contents can give very different values."], "caution": "Some of these results are doubtful; see the notes after them.", "substrate": {"formula": "MoTe2", "space_group": "P6_3/mmc", "lattice_lengths_A": [3.546, 3.546, 14.239], "face": "(0001)", "cells_in_the_ending": 1, "outer_planes_before_relaxing": "Te, Mo at 1.8 Å", "on_the_relaxed_bare_face": "each element's outermost atom lies at a depth of 0.0 Å for Te and 1.8 Å for Mo", "hse06_gap_eV": 1.21, "r2scan_rvv10_gap_without_spin_orbit_coupling_eV": 0.9, "spin_orbit_coupling_included": true, "bare_ionisation_energy_eV": 5.14, "bare_electron_affinity_eV": 3.93}, "film": {"formula": "B6P", "space_group": "R-3m", "lattice_lengths_A": [5.972, 5.972, 11.814], "face": "(0001)", "cells_in_the_ending": 1, "outer_planes_before_relaxing": "B₃, P at 0.5 Å, B₃ at 1.1 Å, B₃ at 1.7 Å", "on_the_relaxed_bare_face": "each element's outermost atom lies at a depth of 0.0 Å for B and 0.2 Å for P", "note": "The lattice lengths are the unstrained crystal's, and the bare levels the strained film's.", "hse06_gap_eV": 3.2, "r2scan_rvv10_gap_without_spin_orbit_coupling_eV": 2.64, "spin_orbit_coupling_included": false, "bare_ionisation_energy_eV": 7.18, "bare_electron_affinity_eV": 3.98}, "fit": "1 cell of B₆P(0001) on 3 of MoTe₂(0001), with [2-1-10] along [1-100], in 32.7 Å² and 106 atoms; the film is strained by +2.8% and +2.8% in the plane and −0.9% along its normal", "values": {"valence_offset_eV": -1.79, "conduction_offset_eV": 0.2, "work_of_separation_J_per_m2": 0.75, "shortest_distance_across_A": 2.4, "interface_dipole_eV": 0.24, "alignment": "straddling (type I), with the lower conduction edge in MoTe₂ and the higher valence edge in MoTe₂"}, "standard_errors": {}, "definitions": {"valence_offset_eV": "The film's valence edge less the substrate's.", "conduction_offset_eV": "The film's conduction edge less the substrate's.", "work_of_separation_J_per_m2": "The energy to part the interface into two relaxed slabs, with the film still strained.", "shortest_distance_across_A": "The shortest distance between an atom of the substrate and one of the film.", "interface_dipole_eV": "How far joining raises the film's levels against the substrate's, from where a common vacuum level puts them."}, "search": ["the learned potential PET-MAD, with D3's dispersion, relaxed 32 placings, and has a work of separation of 1.08 J/m² for this one", "MoTe₂ ends, before relaxing and in one cell of its face, in Te, Mo at 1.8 Å", "B₆P ends, before relaxing and in one cell of its face, in B₃, P at 0.5 Å, B₃ at 1.1 Å, B₃ at 1.7 Å"], "other_endings": [], "bonding": "shortest distance across 2.40 Å (B–Te, the film's atom first); contacts within 1.17 times their covalent radii and 0.7 Å of both atoms' shortest: B–Te 9.2 per nm² at 2.40–2.44 Å", "structure": {"cell_A": [[0.0, 6.142, 0.0], [-5.319, -3.071, 0.0], [0.0, 0.0, 60.48]], "symbols": "Te Mo Te Te Mo Te Te Mo Te Te Mo Te Te Mo Te Te Mo Te Te Mo Te Te Mo Te Te Mo Te Te Mo Te Te Mo Te Te Mo Te B B B P B B B B B B P B B B B B B P B B B B B B P B B B B B B P B B B B B B P B B B B B B P B B B B B B P B B B B B B P B B B B B B P B B B", "substrate_atoms": 36, "positions_from_the_learned_potential_A": [[-1.78, 1.02, 7.77], [-3.55, 2.05, 9.56], [-1.78, 1.02, 11.35], [-3.55, 2.05, 14.83], [-1.77, 1.02, 16.62], [-3.55, 2.05, 18.42], [-1.77, 1.02, 21.95], [-3.55, 2.05, 23.74], [-1.77, 1.02, 25.54], [-3.51, 2.03, 28.98], [-1.74, 1.17, 30.82], [-3.49, 2.05, 32.68], [-3.55, -2.05, 7.77], [-0.01, 2.05, 9.56], [-3.55, -2.05, 11.35], [0.0, 2.05, 14.83], [-3.55, -2.05, 16.62], [0.0, 2.05, 18.42], [-3.55, -2.05, 21.95], [0.0, 2.05, 23.74], [-3.55, -2.05, 25.54], [-5.29, -1.07, 28.97], [-3.69, 3.98, 30.85], [-0.01, 1.99, 32.69], [-0.0, 4.09, 7.77], [-1.78, -1.02, 9.56], [-0.01, 4.09, 11.35], [-1.77, 5.12, 14.83], [0.0, 4.09, 16.62], [-1.77, 5.12, 18.42], [0.0, 4.09, 21.95], [-1.77, 5.12, 23.74], [0.0, 4.09, 25.54], [-1.72, 5.07, 29.21], [-5.08, 0.88, 30.84], [-1.66, 5.05, 32.44], [-3.14, 0.69, 52.71], [-4.54, -0.12, 52.71], [-3.14, -0.93, 52.71], [-0.06, 6.02, 52.49], [-4.47, -1.62, 51.83], [-1.87, -0.12, 51.83], [-4.47, 1.38, 51.82], [-2.76, 1.34, 51.16], [-5.29, -0.12, 51.16], [-2.76, -1.58, 51.16], [-1.83, 2.95, 50.65], [-4.16, -1.07, 50.13], [-2.51, -0.12, 50.13], [-4.16, 0.83, 50.13], [-4.83, -2.22, 49.0], [-1.18, -0.12, 49.0], [-4.82, 1.99, 48.99], [-1.83, 2.95, 48.4], [-0.87, 4.59, 47.96], [-3.74, 2.96, 47.96], [-0.89, 1.3, 47.96], [-4.57, -1.76, 47.28], [-1.7, -0.13, 47.28], [-4.55, 1.53, 47.28], [-3.61, -0.12, 46.79], [-0.61, 5.06, 46.24], [-4.27, 2.95, 46.24], [-0.61, 0.84, 46.23], [-1.28, 3.91, 45.1], [-2.94, 2.95, 45.1], [-1.28, 1.99, 45.1], [-3.61, -0.12, 44.54], [-2.65, 1.52, 44.06], [-0.19, 2.96, 44.05], [-2.66, 4.37, 44.06], [-1.02, 4.38, 43.38], [-3.48, 2.94, 43.38], [-1.0, 1.53, 43.38], [-0.06, 6.02, 42.89], [-2.38, 1.99, 42.33], [-0.73, 2.95, 42.33], [-2.39, 3.91, 42.33], [-3.05, 0.84, 41.2], [-4.71, -0.12, 41.2], [-3.05, -1.08, 41.2], [-0.06, 6.02, 40.64], [-4.42, -1.55, 40.15], [-1.96, -0.11, 40.15], [-4.44, 1.3, 40.15], [-2.79, 1.31, 39.47], [-5.25, -0.13, 39.47], [-2.77, -1.54, 39.47], [-1.83, 2.95, 39.02], [-4.15, -1.09, 38.44], [-2.5, -0.11, 38.44], [-4.18, 0.83, 38.44], [-4.81, -2.27, 37.32], [-1.16, -0.09, 37.3], [-4.86, 1.99, 37.31], [-1.83, 2.95, 36.77], [-0.94, 4.61, 36.25], [-3.71, 2.89, 36.28], [-0.83, 1.36, 36.27], [-4.45, -1.77, 35.66], [-1.74, -0.03, 35.62], [-4.61, 1.45, 35.63], [-3.6, -0.12, 35.09], [-0.64, 5.23, 34.59], [-4.37, 2.87, 34.64], [-0.46, 0.81, 34.64]], "relaxed_positions_A": [[-1.78, 1.02, 7.77], [-3.55, 2.05, 9.56], [-1.78, 1.02, 11.35], [-3.55, 2.05, 14.83], [-1.77, 1.02, 16.62], [-3.55, 2.05, 18.42], [-1.77, 1.02, 21.95], [-3.55, 2.05, 23.74], [-1.77, 1.02, 25.54], [-3.53, 2.03, 28.98], [-1.77, 1.02, 30.8], [-3.52, 2.05, 32.64], [-3.55, -2.05, 7.77], [-0.01, 2.05, 9.56], [-3.55, -2.05, 11.35], [0.0, 2.05, 14.83], [-3.55, -2.05, 16.62], [0.0, 2.05, 18.42], [-3.55, -2.05, 21.95], [0.0, 2.05, 23.74], [-3.55, -2.05, 25.54], [-5.32, -1.07, 28.98], [-3.64, 4.02, 30.82], [-0.06, 1.99, 32.63], [-0.0, 4.09, 7.77], [-1.78, -1.02, 9.56], [-0.01, 4.09, 11.35], [-1.77, 5.12, 14.83], [0.0, 4.09, 16.62], [-1.77, 5.12, 18.42], [0.0, 4.09, 21.95], [-1.77, 5.12, 23.74], [0.0, 4.09, 25.54], [-1.76, 5.05, 29.09], [-5.2, 0.95, 30.8], [-1.72, 5.03, 32.52], [-3.15, 0.7, 52.8], [-4.55, -0.11, 52.8], [-3.15, -0.91, 52.81], [-0.07, 6.03, 52.59], [-4.48, -1.61, 51.92], [-1.88, -0.11, 51.92], [-4.48, 1.39, 51.92], [-2.77, 1.35, 51.25], [-5.3, -0.11, 51.26], [-2.77, -1.57, 51.26], [-1.84, 2.96, 50.75], [-4.17, -1.06, 50.23], [-2.52, -0.11, 50.22], [-4.17, 0.84, 50.22], [-4.83, -2.21, 49.09], [-1.18, -0.11, 49.09], [-4.83, 2.0, 49.09], [-1.84, 2.96, 48.5], [-0.88, 4.61, 48.05], [-3.74, 2.97, 48.05], [-0.9, 1.31, 48.05], [-4.57, -1.75, 47.38], [-1.71, -0.12, 47.38], [-4.56, 1.55, 47.37], [-3.61, -0.11, 46.89], [-0.62, 5.08, 46.33], [-4.28, 2.97, 46.33], [-0.62, 0.85, 46.33], [-1.29, 3.92, 45.19], [-2.95, 2.96, 45.2], [-1.29, 2.01, 45.19], [-3.61, -0.11, 44.64], [-2.65, 1.54, 44.15], [-0.2, 2.97, 44.15], [-2.67, 4.38, 44.15], [-1.03, 4.39, 43.47], [-3.49, 2.95, 43.47], [-1.01, 1.55, 43.47], [-0.07, 6.03, 42.99], [-2.39, 2.0, 42.43], [-0.74, 2.97, 42.43], [-2.4, 3.92, 42.43], [-3.06, 0.85, 41.29], [-4.72, -0.11, 41.29], [-3.06, -1.06, 41.29], [-0.07, 6.03, 40.74], [-4.43, -1.54, 40.25], [-1.97, -0.1, 40.25], [-4.45, 1.31, 40.25], [-2.8, 1.32, 39.57], [-5.26, -0.12, 39.57], [-2.78, -1.53, 39.57], [-1.84, 2.96, 39.09], [-4.16, -1.07, 38.52], [-2.51, -0.09, 38.52], [-4.18, 0.84, 38.52], [-4.82, -2.23, 37.38], [-1.18, -0.08, 37.38], [-4.86, 1.99, 37.38], [-1.84, 2.96, 36.84], [-0.94, 4.62, 36.33], [-3.73, 2.92, 36.34], [-0.86, 1.36, 36.34], [-4.49, -1.74, 35.7], [-1.76, -0.04, 35.68], [-4.6, 1.47, 35.68], [-3.61, -0.11, 35.1], [-0.62, 5.23, 34.69], [-4.41, 2.9, 34.7], [-0.49, 0.78, 34.7]], "largest_force_eV_per_A": 0.053}, "notes_on_the_results": {"warnings": ["The joined cell has next to no gap in r²SCAN, so the offsets depend on how the states there are filled."]}, "run_times": ["structure search with the learned potential PET-MAD and D3 (106 atoms): 288 s on 16 vCPUs (AMD EPYC).", "r²SCAN+rVV10 potentials and edges of a bulk crystal in our DFT code, 2 runs (6 to 14 atoms): 3 to 4 s each on 16 vCPUs (AMD EPYC).", "HSE06 band edges of a bulk crystal in our DFT code, 2 runs (6 to 14 atoms): 8 to 31 s each on 16 vCPUs (AMD EPYC, Intel Xeon).", "r²SCAN+rVV10 relaxation of a slab in our DFT code, 3 runs (36 to 106 atoms): 23 to 564 s each on 16 vCPUs (AMD EPYC).", "r²SCAN+rVV10 single point of a slab in our DFT code, 3 runs (36 to 106 atoms): 20 to 107 s each on 16 vCPUs (AMD EPYC)."]}